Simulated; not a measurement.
{"material": "P4/mmm MnPd(001) on P-4m2 InGaP₂(001) [zincblende (100)]", "family": "metals on semiconductors and insulators", "design": {"substrate": "InGaP2", "film": "MnPd", "fit": 1}, "method": "One abrupt interface between two stoichiometric slabs in vacuum, at 0 K, with the film strained to the substrate. Indices are on the axes of each space group's standard setting. Each crystal was relaxed beforehand in r²SCAN+rVV10 in VASP. The learned potential PET-MAD ranked its faces and endings, and with D3 chose the arrangement, and but for magnetic metals and some other magnets set the film's thinning and inner displacements and each slab's far face, which DFT holds as they are. r²SCAN+rVV10 in our DFT code (PAW, 480 eV, dipole correction) relaxed up to 6 Å on each side of the interface, and the same atoms of each slab alone, for up to three pairs of endings. The values are those of the pair with the highest work of separation less the cost of its two cuts, which is the potential's less what the bare slabs gain in DFT. The potential has no spin, so for each of a magnet's other endings its best pair was relaxed in the same way, however far behind it ranked there. They're ranked against single points of the first search's leading pair on that build, whose relaxed bare substrate they use where they share it. In that ranking the cuts' costs are from the bare slabs' DFT energies. Any lead of under 0.4 J/m² then counts as a tie, as does one against a further pair that rests on the cost of a slab whose two faces are unlike. Band edges are those of the unstrained bulk crystals in HSE06, plus any spin–orbit shift, lined up by the atoms' potentials in each slab's middle, and followed to the interface along any field there. The spin–orbit shifts of InGaP₂ are from r²SCAN in VASP.", "check_against_measurements": {"summary": "The barriers were compared with published measurements on 249 pairs, whatever face was measured and with a pair's two barriers related by its measured gap, and were 0.45 eV off for electrons and 0.53 for holes (root mean square), with the largest misses on wide gaps. Their differences between two substrates under one metal beat predicting none, though for electrons only narrowly without the gaps of over 5 eV, but those between two metals on one substrate didn't: they were 0.44 eV off against 0.38, though 70% of those measured at 0.2 eV or more had the right sign. The works were compared with those of 62 pairs, mostly from liquid drops on ceramics or glass and then raised by 28% (the median by which the solid metals' calculated surface energies exceed their liquids' measured surface tensions), and were 0.76 J/m² too high on average, most of all on nitrides, SiC and diamond, and their differences were worse than predicting none (1.04 against 0.54 J/m²). The dipole is unchecked. Where two metals' barriers were calculated to differ by 0.65 eV or more, the measured difference was typically a third of that, so a ranking of metals is the calculation's, and may not hold in real contacts. The 25 electron barriers that were calculated at 0.6 eV or less, with 1.5 eV or more for holes, were 0.5 eV too low on average. About a fifth of the library was added after this comparison: most of its magnets, ordered alloys and semimetals, every crystal of over 24 atoms, and those with Pr, Nd or a noble gas. Eleven electron barriers with those metals, seven of them Cr's, were then 0.77 eV off, or 0.43 without Cr on BN, which was 2.2 eV too low. Three more were stopped unfinished.", "properties": {"electron barrier": {"bar": "missed, with an error in a change of substrate of 0.63 eV, against a bar of 0.40 and 1.31 for predicting no change", "least_change_taken_as_resolved": "0.65 eV"}, "hole barrier": {"bar": "missed, with an error in a change of substrate of 0.80 eV, against a bar of 0.40 and 1.71 for predicting no change", "least_change_taken_as_resolved": "0.8 eV"}}, "failed": {"a barrier's change between two metals on one substrate": "an error of 0.44 eV, against a bar of 0.40 and 0.38 for predicting no change", "work of separation": "an error in a change of 1.04 J/m², against a bar of 0.45 and 0.54 for predicting no change"}}, "known_limit": "Against measurements of liquid metals on crystals with a gap, this method's works of separation did worse than predicting no change. They are those of ideal, clean faces, and can be many times the measured ones, above all on diamond, SiC and nitrides.", "warnings": ["r²SCAN often makes a magnetic metal's moments too large, as it may MnPd's.", "Under this face, InGaP₂'s ordered cell has planes with unlike shares of In and Ga, where a random alloy's are alike. So its bare levels and the values belong to this ordering and ending, and needn't be the alloy's.", "InGaP₂ is a small ordered cell, which stands for a crystal whose mixed atoms are usually disordered. Its gap and band edges may differ from a random one's by a few tenths of an eV.", "Nothing tests how far the two crystals would react in time, or whether this interface could be grown. Other faces, endings or oxygen contents can give very different values."], "caution": "Some of these results are doubtful; see the notes after them.", "substrate": {"formula": "InGaP2", "space_group": "P-4m2", "lattice_lengths_A": [3.985, 3.985, 5.709], "face": "(001)", "cells_in_the_ending": 2, "outer_planes_before_relaxing": "Ga, P₂ at 1.3 Å, In₂ at 2.9 Å", "on_the_relaxed_bare_face": "each element's outermost atom lies at a depth of 0.0 Å for Ga, 0.1 Å for P and 1.7 Å for In", "hse06_gap_eV": 1.78, "r2scan_rvv10_gap_without_spin_orbit_coupling_eV": 1.39, "spin_orbit_coupling_included": true, "bare_ionisation_energy_eV": 5.33, "bare_electron_affinity_eV": 3.55}, "film": {"formula": "MnPd", "space_group": "P4/mmm", "lattice_lengths_A": [2.842, 2.842, 3.6], "face": "(001)", "cells_in_the_ending": 1, "outer_planes_before_relaxing": "Mn₂, Pd₂ at 1.8 Å", "on_the_relaxed_bare_face": "each element's outermost atom lies at a depth of 0.0 Å for Mn and 1.8 Å for Pd", "note": "The lattice lengths are the unstrained crystal's, and the bare levels the strained film's.", "bare_work_function_eV": 4.4}, "fit": "2 cells of MnPd(001) on 2 of InGaP₂(001), with [100] along [110], in 31.8 Å² and 64 atoms; the film is strained by −0.9% and −0.9% in the plane and +0.9% along its normal", "values": {"electron_barrier_eV": 1.37, "hole_barrier_eV": 0.41, "work_of_separation_J_per_m2": 2.2, "shortest_distance_across_A": 2.42, "interface_dipole_eV": -0.52}, "standard_errors": {"work_of_separation_J_per_m2": 0.14, "electron_barrier_eV": 0.07, "hole_barrier_eV": 0.07, "interface_dipole_eV": 0.18, "shortest_distance_across_A": 0.02}, "definitions": {"electron_barrier_eV": "The substrate's conduction edge less the Fermi level.", "hole_barrier_eV": "The Fermi level less the substrate's valence edge.", "work_of_separation_J_per_m2": "The energy to part the interface into two relaxed slabs, with the film still strained.", "shortest_distance_across_A": "The shortest distance between an atom of the substrate and one of the film.", "interface_dipole_eV": "How far joining raises the film's levels against the substrate's, from where a common vacuum level puts them.", "standard_errors": "Rough allowances for tied endings, a field in a slab, charge in r²SCAN's bands or a semimetal's gap on the k-mesh. They aren't statistical, and leave out the method's own error."}, "search": ["the learned potential PET-MAD, with D3's dispersion, relaxed 32 placings of 4 pairs of endings, and has a work of separation of 4.37 J/m² for this one", "InGaP₂(001) is made neutral by a partly filled outer plane, and ends, before relaxing and in 2 cells of its face, in Ga, P₂ at 1.3 Å, In₂ at 2.9 Å", "MnPd ends, before relaxing and in one cell of its face, in Mn₂, Pd₂ at 1.8 Å", "InGaP₂'s indices are on its ordered cell's axes, and its (001) is the (100) face of its parent zincblende", "the potential has no spin, and was given V in place of Mn", "in the search, magnetic MnPd kept its bulk's structure throughout"], "other_endings": ["in the same functional, on the later build, with MnPd ending in Pd₂, Mn₂ at 1.8 Å, which ranks 0.18 J/m² behind: electron barrier 1.24 eV, hole barrier 0.55 eV, dipole −0.17 eV and work of separation 1.92 J/m², with a bare work function of 4.62 eV for MnPd and Pd–P nearest across (its joined cell's furthest atom, of Ga, moved 0.56 Å)", "in the same DFT with InGaP₂ ending in In, P₂ at 1.5 Å, Ga₂ at 2.9 Å, which ranks 0.59 J/m² behind: electron barrier 0.83 eV, hole barrier 0.95 eV, dipole +0.46 eV and work of separation 1.68 J/m², with a bare ionisation energy of 4.89 eV for InGaP₂ and Mn–P nearest across (its joined cell's furthest atom, of P, moved 3.03 Å; less sure, for a rearranged joined cell)"], "bonding": "shortest distance across 2.42 Å (Mn–P, the film's atom first); contacts within 1.17 times their covalent radii and 0.7 Å of both atoms' shortest: Mn–P 25.2 per nm² at 2.42–2.47 Å, Mn–Ga 9.4 per nm² at 2.95–3.01 Å", "magnetism": ["bulk MnPd is antiferromagnetic, with 4.1 µB on Mn, which came lowest from 6 collinear starts in VASP's r²SCAN before it was relaxed, by 89 meV for each magnetic atom; longer and non-collinear orders weren't tried, and the real crystal's may differ", "in our DFT code's spheres, which differ from VASP's, its magnetic atoms nearest the interface have 3.8 to 3.9 µB on Mn, against 4.3 µB on Mn at the bare face; inside the slab they have 4.1 µB on Mn", "MnPd's cells are counted as magnetic ones, and its slab's moments needn't cancel", "with spins started as in the bulk, the joined cell has −0.1 µB, and its parts 0.0"], "moments_of_the_structures_atoms_bohr_magnetons": [-0.0, -0.0, -0.0, -0.0, -0.0, -0.0, -0.0, -0.0, -0.0, -0.0, -0.0, -0.0, -0.0, -0.0, 0.0, -0.0, -0.0, -0.0, -0.0, -0.0, -0.0, -0.0, 0.0, -0.0, 0.0, -0.01, -0.01, -0.01, -0.01, -0.0, -0.0, 0.0, -0.0, -0.0, 4.09, -4.09, -0.0, -0.0, 4.09, -4.09, -0.0, 0.0, 4.07, -4.07, 0.0, -0.01, 3.75, -3.79, -0.0, -0.0, 4.09, -4.09, -0.0, -0.0, 4.09, -4.09, -0.0, -0.0, 4.07, -4.07, 0.0, 0.02, 3.86, -3.8], "structure": {"cell_A": [[3.985, 3.985, 0.0], [-3.985, 3.985, 0.0], [0.0, 0.0, 50.4]], "symbols": "Ga P P In In P P Ga Ga P P In In P P Ga Ga P P In In P P Ga Ga P P In In P P Ga Pd Pd Mn Mn Pd Pd Mn Mn Pd Pd Mn Mn Pd Pd Mn Mn Pd Pd Mn Mn Pd Pd Mn Mn Pd Pd Mn Mn Pd Pd Mn Mn", "substrate_atoms": 32, "positions_from_the_learned_potential_A": [[-1.99, 5.98, 7.48], [1.99, 4.18, 7.57], [-1.99, 3.79, 7.57], [-0.0, 7.97, 9.21], [-0.0, 3.98, 9.21], [0.0, 5.97, 10.77], [-0.0, 1.99, 10.77], [1.99, 1.99, 12.07], [-1.99, 1.99, 12.07], [1.99, 3.98, 13.37], [-1.99, 3.98, 13.37], [0.0, 0.0, 14.92], [0.0, 3.98, 14.92], [0.0, 5.98, 16.47], [0.0, 1.99, 16.47], [1.99, 1.99, 17.77], [-1.99, 1.99, 17.77], [1.99, 3.98, 19.08], [-1.99, 3.98, 19.08], [0.0, 0.0, 20.63], [0.0, 3.98, 20.63], [0.0, 5.98, 22.18], [0.0, 1.99, 22.18], [1.99, 1.99, 23.48], [-1.99, 1.99, 23.48], [2.05, 4.0, 24.75], [-2.03, 3.97, 24.82], [-0.04, 7.32, 26.36], [0.04, 4.29, 26.27], [3.34, 4.25, 28.8], [-0.65, 4.24, 28.87], [1.22, 2.32, 28.08], [3.32, 4.25, 42.92], [1.33, 2.26, 42.92], [-0.66, 2.26, 41.1], [-2.65, 4.25, 41.1], [3.32, 4.25, 39.28], [1.33, 2.26, 39.28], [-0.66, 2.26, 37.47], [-2.65, 4.25, 37.47], [3.32, 4.25, 35.65], [1.33, 2.26, 35.65], [-0.66, 2.26, 33.83], [-2.65, 4.25, 33.83], [3.32, 4.25, 32.02], [1.33, 2.26, 32.02], [-0.66, 2.26, 30.2], [-2.65, 4.25, 30.2], [-0.66, 4.25, 42.92], [1.33, 6.24, 42.92], [-0.66, 6.24, 41.1], [1.33, 4.25, 41.1], [-0.66, 4.25, 39.28], [1.33, 6.24, 39.28], [-0.66, 6.24, 37.47], [1.33, 4.25, 37.47], [-0.66, 4.25, 35.65], [1.33, 6.24, 35.65], [-0.66, 6.24, 33.83], [1.33, 4.25, 33.83], [-0.66, 4.25, 32.02], [1.33, 6.24, 32.02], [-0.66, 6.24, 30.2], [1.33, 4.25, 30.2]], "relaxed_positions_A": [[-1.99, 5.98, 7.48], [1.99, 4.18, 7.57], [-1.99, 3.79, 7.57], [-0.0, 7.97, 9.21], [-0.0, 3.98, 9.21], [0.0, 5.97, 10.77], [-0.0, 1.99, 10.77], [1.99, 1.99, 12.07], [-1.99, 1.99, 12.07], [1.99, 3.98, 13.37], [-1.99, 3.98, 13.37], [0.0, 0.0, 14.92], [0.0, 3.98, 14.92], [0.0, 5.98, 16.47], [0.0, 1.99, 16.47], [1.99, 1.99, 17.77], [-1.99, 1.99, 17.77], [1.99, 3.98, 19.08], [-1.99, 3.98, 19.08], [0.0, 0.0, 20.63], [0.0, 3.98, 20.63], [0.0, 5.98, 22.18], [0.0, 1.99, 22.18], [1.99, 1.99, 23.48], [-1.99, 1.99, 23.48], [2.01, 3.99, 24.79], [-1.98, 3.98, 24.8], [0.02, 7.37, 26.24], [0.02, 4.55, 26.25], [3.72, 4.01, 28.76], [-0.27, 3.91, 28.77], [1.53, 1.96, 27.91], [3.7, 3.97, 42.92], [1.7, 1.97, 42.92], [-0.29, 1.97, 41.1], [-2.28, 3.97, 41.1], [3.7, 3.97, 39.29], [1.7, 1.97, 39.29], [-0.29, 1.97, 37.47], [-2.28, 3.97, 37.47], [3.7, 3.97, 35.65], [1.7, 1.97, 35.65], [-0.28, 1.97, 33.83], [-2.27, 3.96, 33.84], [3.71, 3.96, 32.06], [1.73, 1.97, 32.02], [-0.31, 1.96, 30.22], [-2.26, 3.98, 30.17], [-0.29, 3.97, 42.92], [1.7, 5.96, 42.92], [-0.29, 5.96, 41.1], [1.7, 3.97, 41.1], [-0.29, 3.97, 39.29], [1.7, 5.96, 39.29], [-0.29, 5.96, 37.47], [1.7, 3.97, 37.47], [-0.29, 3.97, 35.65], [1.7, 5.96, 35.65], [-0.28, 5.95, 33.84], [1.71, 3.97, 33.84], [-0.28, 3.97, 32.05], [1.71, 5.95, 32.0], [-0.25, 5.95, 30.14], [1.73, 3.94, 30.17]], "largest_force_eV_per_A": 0.065}, "notes_on_the_results": {"warnings": ["InGaP₂'s bare levels, and so the dipole, are those of its partly filled plane, and may be far from a real surface's. So may the line-up, where the crystals hardly bond.", "The joined cell has rearranged, moving an atom of Ga in InGaP₂ by 4.2 Å, and another search could end elsewhere.", "Another arrangement ties with the reported one, so its values could have come first."]}, "run_times": ["structure search with the learned potential PET-MAD and D3 (64 atoms): 186 s on 16 vCPUs (AMD EPYC).", "r²SCAN+rVV10 potentials and edges of a bulk crystal in our DFT code (4 atoms): 5 s on 16 vCPUs (AMD EPYC).", "HSE06 band edges of a bulk crystal in our DFT code (4 atoms): 8 s on 16 vCPUs (AMD EPYC).", "r²SCAN+rVV10 relaxation of a slab in our DFT code, 5 runs (32 to 64 atoms): 33 to 1,146 s each on 16 vCPUs (AMD EPYC, Intel Xeon).", "r²SCAN+rVV10 single point of a slab in our DFT code, 5 runs (32 to 64 atoms): 37 to 920 s each on 16 vCPUs (AMD EPYC, Intel Xeon).", "r²SCAN+rVV10 single point of a slab, with spin, in our DFT code, 2 runs (64 atoms): 151 to 711 s each on 16 vCPUs (AMD EPYC, Intel Xeon).", "r²SCAN+rVV10 single point of a slab in our DFT code (32 atoms): 64 s on 8 vCPUs (Intel Xeon).", "r²SCAN+rVV10 single point of a slab, with spin, in our DFT code, 2 runs (32 atoms): 81 to 99 s each on 8 vCPUs (AMD EPYC).", "potentials and band edges of a bulk crystal in our DFT code, in r²SCAN+rVV10 (4 atoms): 3 s on 16 vCPUs (AMD EPYC).", "r²SCAN+rVV10 relaxation of a slab in our DFT code (64 atoms): 261 s on 16 vCPUs (AMD EPYC).", "r²SCAN+rVV10 relaxation of a slab in our DFT code (32 atoms): 277 s on 8 vCPUs (Intel Xeon).", "energies of bare slabs, with their faces cut and relaxed, in the learned potential PET-MAD with D3 (32 atoms): 27 s on 4 vCPUs (AMD EPYC).", "HSE06 band edges of InGaP₂, at listed points and over the zone, in our DFT code (4 atoms): 10 s on 16 vCPUs (Intel Xeon)."]}